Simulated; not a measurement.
{"series": "Adsorption of the hydrides of C, N, O and F on bare amorphous InGaZnO₄", "what_changes": "the element", "about": "These values are gathered from the members' own records, and the series may have further members that aren't given here. A pair of members is compared in the methods that have both. The methods disagree on it if two put it in opposite orders, each by more than any stated margin, and it's otherwise too close to tell if one is within that margin. Signs are counted likewise. A percentage is null where the mean size is within the margin. Agreement between methods doesn't show that they're right.", "quantities": [{"quantity": "adsorption energy, in eV", "methods_and_checks": ["Plane-wave PAW DFT, with one adsorbate in a periodic slab's cell. A learned potential proposed the poses, r²SCAN+rVV10 relaxed the best, and the other functionals took its lowest structure, which they relaxed again on metals and left as it was elsewhere, so another form may be lower in them. Each value is for the lowest structure found in which the adsorbate stays whole, counted from the clean slab and the free adsorbate, and is negative for binding. A member that reacted in every start, or in effect in its lowest structure, is missing. Reactions weren't searched for and no barrier was calculated, so a member with no remark on a lower product may be only metastable too. Members can also differ in their cell, as each one's coverage shows, and unlike surfaces in their slab's thickness and in how fully they're ended."], "members": [{"member": "CH4", "note": "0.9 per nm²; C partly bonded to the surface's Zn at 2.63 Å; its class is unchecked against measurements", "r²SCAN+rVV10": -0.41, "rev-vdW-DF2": -0.28, "RPBE-D3": -0.34, "HSE06-D3": -0.38, "ωB97M-V": -0.39}, {"member": "NH3", "note": "0.9 per nm²; N bonded to the surface's Zn at 2.04 Å, hydrogen-bonded; its class is unchecked against measurements", "r²SCAN+rVV10": -1.65, "rev-vdW-DF2": -1.49, "RPBE-D3": -1.49, "HSE06-D3": -1.6, "ωB97M-V": -1.6}, {"member": "H2O", "note": "0.9 per nm²; O bonded to the surface's Zn at 2.03 Å, hydrogen-bonded; the search also met a lower product of a reaction, at -1.55 eV in r²SCAN+rVV10; its class is unchecked against measurements", "r²SCAN+rVV10": -1.45, "rev-vdW-DF2": -1.26, "RPBE-D3": -1.18, "HSE06-D3": -1.36, "ωB97M-V": -1.38}, {"member": "HF", "note": "0.9 per nm²; F partly bonded to the surface's Zn at 2.32 Å, hydrogen-bonded, reaching below the outermost atoms; the search also met a lower product of a reaction, at -1.96 eV in r²SCAN+rVV10; its class is unchecked against measurements", "r²SCAN+rVV10": -0.91, "rev-vdW-DF2": -0.73, "RPBE-D3": -0.64, "HSE06-D3": -0.71, "ωB97M-V": -0.77}], "agreement": {"margin": 0.05, "all methods": {"on_each_member's_sign": {"agree": 4, "disagree": 0}, "on_each_pair's_order": {"agree": 6, "disagree": 0}}, "rev-vdW-DF2 against r²SCAN+rVV10": {"on_each_member's_sign": {"agree": 4, "disagree": 0}, "on_each_pair's_order": {"agree": 6, "disagree": 0}, "mean_difference": 0.165, "mean_absolute_difference_as_percent_of_the_mean_size": 14.9, "mean_absolute_difference_in_changes_between_members_as_percent_of_their_mean_size": 4.7}, "RPBE-D3 against r²SCAN+rVV10": {"on_each_member's_sign": {"agree": 4, "disagree": 0}, "on_each_pair's_order": {"agree": 6, "disagree": 0}, "mean_difference": 0.192, "mean_absolute_difference_as_percent_of_the_mean_size": 17.4, "mean_absolute_difference_in_changes_between_members_as_percent_of_their_mean_size": 16.7}, "HSE06-D3 against r²SCAN+rVV10": {"on_each_member's_sign": {"agree": 4, "disagree": 0}, "on_each_pair's_order": {"agree": 6, "disagree": 0}, "mean_difference": 0.0925, "mean_absolute_difference_as_percent_of_the_mean_size": 8.4, "mean_absolute_difference_in_changes_between_members_as_percent_of_their_mean_size": 12.9}, "ωB97M-V against r²SCAN+rVV10": {"on_each_member's_sign": {"agree": 4, "disagree": 0}, "on_each_pair's_order": {"agree": 6, "disagree": 0}, "mean_difference": 0.07, "mean_absolute_difference_as_percent_of_the_mean_size": 6.3, "mean_absolute_difference_in_changes_between_members_as_percent_of_their_mean_size": 8.9}}}]}